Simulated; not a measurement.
{"series": "Interstitial F at the 1/2⟨111⟩ screw dislocation in bcc elements", "what_changes": "the host", "about": "These values are gathered from the members' own records, and the series may have further members that aren't given here. A pair of members is compared in the methods that have both. The methods disagree on it if two put it in opposite orders, each by more than any stated margin, and it's otherwise too close to tell if one is within that margin. Signs are counted likewise. A percentage is null where the mean size is within the margin. Agreement between methods doesn't show that they're right.", "quantities": [{"quantity": "the binding energy at the best place found, in eV (positive for attraction)", "methods_and_checks": ["Plane-wave PAW DFT, on periodic arrays of dislocations 1 to 4 nm apart. PBEsol relaxed the structures, or RPBE those of Fe, Co and Ni, and the other methods are single points. This kind of calculation narrowly missed its check against measurements. r²SCAN gave 9 of 13 bindings within a factor of 1.5 (median error 18%), while H in Al, N in Fe, O in Ta and Ag in Al were 36 to 70% too weak. Differences between like cases had 13 of 16 signs right, but a median error of 53%, where 50% was allowed. That covers only the hosts Al, Fe, Ni, Cu, Ag, Ta and W."], "members": [{"member": "Nb", "PBEsol": 0.14, "r²SCAN": 0.01, "RPBE": 0.1}, {"member": "Mo", "PBEsol": 1.51, "r²SCAN": 1.56, "RPBE": 1.42}, {"member": "Ta", "PBEsol": 0.25, "r²SCAN": 0.13, "RPBE": 0.18}, {"member": "W", "PBEsol": 1.57, "r²SCAN": 1.52, "RPBE": 1.44}], "agreement": {"margin": 0.03, "all methods": {"on_each_member's_sign": {"agree": 3, "disagree": 0, "too_close_to_tell": 1}, "on_each_pair's_order": {"agree": 5, "disagree": 1}}, "r²SCAN against PBEsol": {"on_each_member's_sign": {"agree": 3, "disagree": 0, "too_close_to_tell": 1}, "on_each_pair's_order": {"agree": 5, "disagree": 1}, "mean_difference": -0.0625, "mean_absolute_difference_as_percent_of_the_mean_size": 10.1, "mean_absolute_difference_in_changes_between_members_as_percent_of_their_mean_size": 11.0}, "RPBE against PBEsol": {"on_each_member's_sign": {"agree": 4, "disagree": 0}, "on_each_pair's_order": {"agree": 5, "disagree": 0, "too_close_to_tell": 1}, "mean_difference": -0.0825, "mean_absolute_difference_as_percent_of_the_mean_size": 9.5, "mean_absolute_difference_in_changes_between_members_as_percent_of_their_mean_size": 5.2}}}]}